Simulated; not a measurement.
{"reaction": "GeH4 + SiCl4 → GeH3Cl + SiHCl3", "what": "Exchange of ligands in the gas: H on Ge changes places with Cl on the Si of SiCl4.", "about": "One reaction of two uncharged molecules in the gas. The first is a precursor for atomic layer or chemical vapour deposition, a fragment of one or the product of its earlier exchanges, and the other a co-reactant, etchant, by-product or radical that it may meet. Such reactions run where doses overlap, and are only analogues of those on a surface. The reaction was listed by rule, so the same pair may react faster in another way, and its molecules may never have been made. Each is taken as a monomer, though some, such as BH3 and many of Al's, dimerise. Formulas show which atoms are joined, and no multiple bonds.", "method": {"program": "PySCF 2.15.1, in Gaussian basis sets with density fitting. Elements beyond Kr have scalar-relativistic core potentials, and lighter ones no relativity.", "search": "The learned potential OrbMol-v2 searched each molecule's shapes, conformers and spins. It sought the path from random guesses with the bonds half made, and by drawing the free molecules together, and followed each saddle down on both sides. Isomers of one complex are taken to interconvert freely.", "structures": "The lowest few forms of each molecule and the lowest path's saddles were relaxed in ωB97X-D3(BJ), in def2-TZVP with def2-SVP on C and H. So were that path's intermediates, and the reactants' complex and the deepest one where the potential binds them by over 34 kJ/mol, in one whole spin. That functional also gave the harmonic vibrations (by finite differences), the dipoles, the Mayer bond orders and the Hirshfeld charges, whose free atoms are spherical, spin-restricted Hartree–Fock ones.", "energies": "Single points on those structures in def2-TZVPD, with no counterpoise correction. ωB97M-V is the main method, and each molecule has the spin that is lowest in it. Open shells are unrestricted, and so is a singlet saddle, pair's complex or molecule with a partly filled d shell, where ωB97X-D3(BJ) finds that lower. Those states were tested for stability only in that functional, from which the others start. The d⁰ molecules of Cr, Ru and Os were tested too, unless a doubt says otherwise, but are taken as open shells only where all four functionals prefer that by 8 kJ/mol or more, since exact exchange favours it. Other singlet molecules are restricted and untested. r²SCAN has no exact exchange, and usually puts barriers too low. Spin–orbit coupling is left out, but for the levels of free O, OH and halogen atoms, which are from separate first-order PBE0 runs in our DFT code.", "CCSD(T)": "On restricted Hartree–Fock orbitals with a frozen core, in def2-TZVPP, plus MP2's change on going to def2-QZVPP. It isn't extrapolated to a complete basis. Transition metals' outer s and p shells, and the d shells of Ga to Br and In to I, are correlated in these valence bases with no counterpoise correction, which overbinds their saddles and complexes (by up to 26 kJ/mol, or 39%, in a few tests in MP2).", "thermal_terms": "Ideal gases at 1 bar, of rigid rotors with unscaled harmonic vibrations, each in one conformer. The entropy of modes under about 100 cm⁻¹ is damped by Grimme's formula. All the methods share these terms.", "rates": "Transition-state theory from the free reactants over each saddle, with Eckart's tunnelling. That is in series with their meeting, as hard spheres 5 Å across, and with the products' parting, by detailed balance with such a meeting (or for a single product, with its falling apart at kT/h). They're forward rates, in the limit of high pressure, with any complex in a steady state. An error of 10 kJ/mol changes one eightfold at 300 °C. The shared entropies' error can be tenfold too, and isn't in the spread."}, "known_errors": ["Against measurements on small molecules, ωB97M-V missed three of our five marks. Its reaction enthalpies are off by 7 kJ/mol on average (8%) in 27 cases with no transition metal, which passed, and by 20 (24%) in 14 with one, which missed. Its 16 rates of abstraction are off threefold on average, which passed. Its 12 other rates are off twentyfold, and their changes between like cases by 106%, which missed. The worst are its only two of transition metals: Ti(NMe2)4 with NH3 is ten million times too slow, for no known reason, and Fe(CO)4 with H2, which changes spin, 20,000 times too fast. Its 20 activation energies are off by 7 kJ/mol (42%), which missed. In that order CCSD(T), which lacks that Ti case, is off by 6%, 16%, elevenfold, eightfold and 21%. Four more cases have no calculated rate. Nearly all the rates are of silanes and germanes, and none is of Mo, W, Ru, Rh or Ir, nor of an exchange between centres, a silylation, an addition to an oxo or a transfer of O.", "In 47 random cases with a rate, most of them small, a separate search from other random starts gave one over ten times higher in 1 (2%), by 300,000 times, and over ten times lower in 2.", "DFT refines only the potential's lowest saddle for a stage, unless that fails. "], "molecules": {"GeH4": {"spin": "singlet", "reacting_bonds": ["Ge–H 1.53 Å, order 0.96"], "charges_e": ["Ge +0.24"], "dipole_D": 0.0, "symmetry_number": 12}, "SiCl4": {"spin": "singlet", "reacting_bonds": ["Si–Cl 2.02 Å, order 1.25"], "charges_e": ["Si +0.34"], "dipole_D": 0.01, "symmetry_number": 12}, "GeH3Cl": {"spin": "singlet", "reacting_bonds": ["Ge–Cl 2.15 Å, order 1.01"], "charges_e": ["Ge +0.33"], "dipole_D": 2.04, "symmetry_number": 3}, "SiHCl3": {"spin": "singlet", "reacting_bonds": ["Si–H 1.47 Å, order 0.94"], "charges_e": ["Si +0.35"], "dipole_D": 0.83, "symmetry_number": 3}}, "reaction_enthalpy_at_298_K_kJ_mol": {"ωB97M-V": 22.6, "PW6B95-D3(BJ)": 19.9, "PBE0-D3(BJ)": 21.0, "r²SCAN-D4": 23.9, "CCSD(T)": 21.9, "range": "4.0 kJ/mol, 18% of their mean size", "signs": "agree"}, "of_which_zero_point_kJ_mol": 4.7, "reaction_entropy_at_298_K_J_mol_K": 29.4, "ωB97M-V_reaction_free_energy_at_1_bar_kJ_mol": {"100 °C": 11.6, "200 °C": 8.6, "300 °C": 5.7, "400 °C": 2.8}, "paths": [{"whole_spin": "singlet", "tries": 192, "path": "The lowest found. A lower one may exist.", "stages": [{"saddle_between": "the reactants' complex and the products' complex, by descents in DFT", "imaginary_mode_cm-1": "264i", "enthalpy_over_the_free_reactants_at_298_K_kJ_mol": {"ωB97M-V": 202.0, "PW6B95-D3(BJ)": 189.2, "PBE0-D3(BJ)": 184.8, "r²SCAN-D4": 190.4, "CCSD(T)": 209.3, "range": "24.5 kJ/mol, 13% of their mean size", "signs": "agree"}, "of_which_zero_point_kJ_mol": 6.2, "entropy_at_298_K_J_mol_K": -127.9, "parting": ["Ge–H 1.80 Å, order 0.37", "Si–Cl 2.21 Å, order 0.81"], "forming": ["Ge–Cl 2.46 Å, order 0.47", "Si–H 1.59 Å, order 0.56"], "other_bonds_between_the_two": ["Ge–Si 3.08 Å, order 0.13"], "charge_on_the_first_reactants_atoms_e": 0.14, "structure_Å": "Ge 0.00 0.00 0.00; H 1.52 0.12 -0.18; H -0.73 -1.12 -0.74; H -0.32 -0.11 1.50; H -0.08 0.86 -1.58; Cl 1.17 2.84 -2.49; Si -0.73 2.26 -1.96; Cl -1.91 1.20 -3.28; Cl -1.68 4.10 -2.12; Cl -1.21 2.14 0.19"}]}], "rates": {"°C": [100, 200, 300, 400], "log10_rate_constant_cm3_per_molecule_and_s": {"ωB97M-V": [-41.4, -35.4, -31.4, -28.6], "PW6B95-D3(BJ)": [-39.7, -34.0, -30.3, -27.6], "PBE0-D3(BJ)": [-39.0, -33.5, -29.9, -27.3], "r²SCAN-D4": [-39.8, -34.1, -30.4, -27.7], "CCSD(T)": [-42.5, -36.2, -32.1, -29.2], "range": [3.5, 2.7, 2.2, 1.9]}, "ωB97M-V_log10_chance_per_collision": [-31.9, -25.9, -22.0, -19.2], "ωB97M-V_limited_at_300_°C_by": "a saddle", "ωB97M-V_tunnelling_factor_at_the_highest_saddle": [1.0, 1.0, 1.0, 1.0]}, "run_times": ["search over shapes, conformers and spins, with the learned potential OrbMol-v2, 4 runs (5 atoms): 10 to 15 s each on 4 vCPUs (AMD EPYC, Intel Xeon).", "ωB97X-D3(BJ) relaxations and vibrations, and single points in four functionals, in PySCF, 2 runs (5 atoms): 24 to 82 s each on 4 vCPUs (AMD EPYC).", "ωB97X-D3(BJ) relaxations and vibrations, and single points in four functionals, in PySCF, 2 runs (5 atoms): 83 to 105 s each on 8 vCPUs (AMD EPYC, Intel Xeon).", "search for a reaction's path, with the learned potential OrbMol-v2, 2 runs (10 atoms): 95 to 248 s each on 16 vCPUs (AMD EPYC, Intel Xeon).", "ωB97X-D3(BJ) saddle search and vibrations, and single points in four functionals, in PySCF (10 atoms): 1,973 s on 8 vCPUs (Intel Xeon).", "CCSD(T) in a triple-zeta basis, and MP2 in that and a quadruple-zeta one, in PySCF (10 atoms): 1,001 s on 16 vCPUs (AMD EPYC).", "CCSD(T) in a triple-zeta basis, and MP2 in that and a quadruple-zeta one, in PySCF, 3 runs (5 atoms): 41 to 143 s each on 4 vCPUs (AMD EPYC).", "CCSD(T) in a triple-zeta basis, and MP2 in that and a quadruple-zeta one, in PySCF (5 atoms): 164 s on 8 vCPUs (AMD EPYC)."]}